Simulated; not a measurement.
{"formula": "ScSnF7", "space_group": "P2_1", "property": "lattice thermal conductivity", "of": {"temperature_K": 300}, "method": {"name": "harmonic phonons by finite displacements in r²SCAN", "program": "Our DFT code for the forces and phonopy 4.13 for the interpolation, with our own scripts for the force constants and sums", "known_error": "In our tests of r²SCAN, 11 of 136 crystals with a measured structure had an imaginary mode, and in 7 crystals whose lowest mode was at 20i to 73i cm⁻¹, VASP's lay within 9 cm⁻¹ of it."}, "notes": ["Wavevectors q are in the reciprocal axes of the conventional cell.", "The values leave out spin–orbit coupling.", "The remaining notes are on the crystal's structure and ground state.", "The gap of a halide in r²SCAN is typically 25 to 35% too narrow, by our tests."], "caution": "Some of these results are doubtful; see the notes after them.", "structure": {"cell": {"a": 5.666, "b": 5.449, "c": 7.939, "beta": 104.25}, "sites": [["Sc", "2a", 0.1457, 0, 0.1868], ["Sn", "2a", 0.3229, -0.0012, 0.7289], ["F", "2a", 0.0205, 0.2567, 1.0009], ["F", "2a", 0.0421, 0.7745, 0.7009], ["F", "2a", 0.1199, 0.2972, 0.7126], ["F", "2a", 0.2743, 0.9902, 0.4772], ["F", "2a", 0.3831, 0.9777, 0.9811], ["F", "2a", 0.3828, 0.7041, 0.2529], ["F", "2a", 0.4529, 0.2168, 0.2626]], "relaxed_in": "r²SCAN", "starting_structure": "a guess, made by putting other elements into another crystal's structure, and relaxing or resizing it with learned potentials"}, "values": {"conductivity_W_per_m_K": null}, "ground_state": {"method": "r²SCAN", "program": "our DFT code", "energy_above_hull_meV_per_atom": 5, "magnetic_order": "none"}, "notes_on_the_results": {"notes": ["No conductivity was calculated, since the Boltzmann equation needs every phonon to be real.", "There are imaginary modes at 2 of the 8 wavevectors that were calculated. The lowest calculated mode is 32i cm⁻¹ at q = (1/2, 0, 1/2). It has 95% of its kinetic energy on F. F moves furthest. So the crystal would distort at 0 K, unless zero-point motion prevents it. Heat can make such a structure stable, which harmonic phonons can't show.", "The remaining notes are on the crystal's structure and ground state.", "The crystal lies 5 meV per atom above another structure of this formula, one built by analogy with a form of SmSnF₇, in space group P2_1/c."]}, "run_times": {"this_property": ["Our DFT code, r²SCAN single point, 55 runs (18 atoms, 64 k-points): 20 to 28 s each on 4 vCPUs (AMD EPYC), summing to 23 min.", "Our DFT code, r²SCAN single point, 189 runs (36 atoms, 32 k-points): 12 to 36 s each on 16 vCPUs, summing to 60 min.", "Our DFT code, r²SCAN DFPT permittivity and Born charges with their ground state (18 atoms, 36 k-points, further k-points of its own for the field's response): 12 s on 16 vCPUs (AMD EPYC).", "phonopy, phonon spectrum and thermal properties from given force constants (18 atoms): 5 s on 4 vCPUs (AMD EPYC).", "phonopy, phonon density of states from given force constants (18 atoms): 3 s on 4 vCPUs (AMD EPYC).", "Together these used 18 vCPU-hours."]}}